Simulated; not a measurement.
{"property": "ideal tensile strength", "host": "TiSi2", "host_structure": "C49", "load": "tension along [0 0 1]", "series": ["Ideal strengths of C49 TiSi2", "The ideal strength of C49 crystals in tension along [0 0 1]"], "definition": "The crystal is stretched along [0 0 1], which is z, with its atoms and the other five stresses relaxed. The x axis is along [1 0 0]. The ideal strength is the first peak of the true stress against the engineering strain, along a path that keeps the cell's periodicity and the symmetry that the load leaves. It is an upper bound for a crystal with no defects, and real ones usually fail far below it.", "method": "r²SCAN, PBEsol and RPBE each relaxed the crystal and followed its own path, in VASP 6.6.1 (a patched build), in a cell of 6 atoms with 1,280 k-points and Methfessel–Paxton smearing of 0.2 eV. All values are from plane waves to 600 eV and the PAW datasets Ti_sv_GW and Si. Stresses were corrected for the basis's Pulay stress. An optimiser of ours relaxed whatever the load's symmetry leaves free, until what was left should change the stress by about 1% or 0.02 GPa, though a point, even the peak, can be some 6% high where the crystal is about to give way. The highest point was then nudged, within that symmetry, and relaxed again more tightly. A fall of under 2% or 0.12 GPa isn't counted as a peak. The peak is the highest calculated point, so its strain can be off by half a step, and its stress can be about 2% low. The runs had no spin, and at the highest stress a start from parallel moments found no lower state. r²SCAN's path was tested near its highest stress, and further back if it was unstable there. The test took the phonons by finite displacements (Phonopy), at the 6 wavevectors of a supercell of 36 atoms with 108 k-points, and long waves in every direction from the elastic constants under that stress. It misses instabilities at other wavevectors, and any that has healed by that strain. Wavevectors are in the conventional cell's reciprocal vectors. A long wave's stiffness isn't given where a phonon at Γ is imaginary. There is no spin–orbit coupling, zero-point motion or temperature.", "known_errors": "On the cases calculated so far, the main method missed its check against published measurements, most of them taken from abstracts or at second hand: the limit in tension should be at least the strength of the best whiskers, nanowires and sheets, and was 2.4 times that at the median of 31 axes. But it was over 10% below in 5, mostly fcc metals along [1 1 0], whose measurements are themselves doubtful. Over all, the order was right in 84% of the pairs whose measurements differ by over 30%. In a sample of cases, a finer k-mesh with less smearing moved most peaks by under 1%, but several metals' by up to 7%. Where a curve pauses, the mesh can also decide whether that pause counts as the first peak, and so change the value severalfold. Single points in a second code, our DFT code, on the same structures gave most peak stresses within 2%, and all over 1 GPa within 6%. A metal's first slope is less certain than its peak. ", "peak_stress_GPa": {"r2SCAN": 28.8, "PBEsol": 26.1, "RPBE": 24.1}, "agreement": "The methods span 4.7 GPa, or 18% of their mean size.", "strain_at_the_peak_percent": {"r2SCAN": 20.0, "PBEsol": 17.5, "RPBE": 20.0}, "how_the_path_ends": {"r2SCAN, PBEsol and RPBE": "The stress passes through a smooth peak."}, "earlier_instability": "In r²SCAN the path becomes unstable at very roughly 13.1% strain and 24.7 GPa, which is 86% of its highest stress, by a long elastic wave that runs along about (0, -1, 0) in x, y and z and moves the atoms along (0, 0, 1), or else by a phonon at Γ, which is imaginary in the same test. The tests place it only between 24.3 and 26.3 GPa. Beyond that the crystal would leave this path. It may fail there, or turn into a less symmetric form that carries more, which wasn't followed.", "peak_stress_over_modulus_under_this_load_r2SCAN": 0.102, "unstrained_crystal": {"space_group": "Cmcm (63)", "conventional_cell_to_which_the_indices_refer": {"r2SCAN": {"a_ang": 3.526, "b_ang": 13.524, "c_ang": 3.565}, "PBEsol": {"a_ang": 3.516, "b_ang": 13.351, "c_ang": 3.559}, "RPBE": {"a_ang": 3.567, "b_ang": 13.657, "c_ang": 3.597}}, "modulus_under_this_load_from_the_elastic_constants_r2SCAN_GPa": 283, "the_same_from_a_parabola_through_the_path's_first_three_points_r2SCAN_GPa": 284, "structure_r2SCAN": {"cell_ang": [[1.763, -6.762, 0.0], [1.763, 6.762, 0.0], [0.0, 0.0, 3.565]], "atoms_ang": ["Ti 1.763 -5.366 0.891", "Ti 1.763 5.366 2.674", "Si 1.763 3.385 0.891", "Si 1.763 -3.385 2.674", "Si 1.763 -0.787 0.891", "Si 1.763 0.787 2.674"]}}, "path_r2SCAN": {"columns": ["strain_percent", "stress_GPa", "energy_meV_per_atom", "volume_change_percent", "strain_along_x_percent", "strain_along_y_percent", "the_Si–Si_bond_that_stretches_most_ang"], "rows": ["0.0 | -0.01 | 0.0 | 0.0 | 0.0 | 0.0 | 2.507", "1.0 | 2.79 | 1.2 | 0.5 | -0.3 | -0.2 | 2.516", "2.5 | 6.85 | 7.6 | 1.3 | -0.7 | -0.5 | 2.53", "5.0 | 13.1 | 29.5 | 2.6 | -1.3 | -1.0 | 2.556", "7.5 | 18.4 | 63.7 | 4.1 | -2.0 | -1.2 | 2.581", "10.0 | 21.6 | 106.6 | 5.3 | -2.7 | -1.6 | 2.606", "12.5 | 24.3 | 155.0 | 6.7 | -3.3 | -1.9 | 2.634", "15.0 | 26.3 | 208.0 | 8.1 | -3.9 | -2.1 | 2.661", "17.5 | 27.7 | 264.0 | 9.4 | -4.7 | -2.3 | 2.688", "20.0 | 28.8 | 322.0 | 10.5 | -5.5 | -2.5 | 2.715", "22.5 | 28.5 | 380.2 | 11.3 | -6.8 | -2.6 | 2.738"]}, "tests_of_stability_r2SCAN": {"columns": ["strain_percent", "lowest_phonon", "stiffness_of_the_softest_long_wave_GPa"], "rows": ["10.0 | 3.37 THz at q = (0.333, 1, 0) | 51.7", "12.5 | 2.36 THz at q = (0.333, 1, 0) | 34.3", "15.0 | 0.58i THz at Γ | –", "17.5 | 3.08i THz at Γ | –"]}, "path_PBEsol_strain_percent_and_stress_GPa": "0.0 -0.02; 1.0 2.67; 2.5 6.57; 5.0 12.6; 7.5 17.2; 10.0 20.5; 12.5 23.1; 15.0 24.9; 17.5 26.1; 20.0 25.4", "path_RPBE_strain_percent_and_stress_GPa": "0.0 -0.01; 1.0 2.45; 2.5 6.0; 5.0 11.4; 7.5 15.6; 10.0 18.4; 12.5 20.6; 15.0 22.3; 17.5 23.5; 20.0 24.1; 21.2 23.7; 22.5 4.69", "at_the_highest_stress_r2SCAN": {"space_group": "Cmcm (63)", "stresses_xx_yy_zz_yz_xz_xy_GPa_tension_positive": [0.01, 0.0, 28.8, 0.0, 0.0, 0.0], "bonds_in_the_cell_with_their_lengths_unstrained_and_here_ang": ["2 Si–Si: 2.38 to 2.57", "4 Si–Si: 2.51 to 2.71", "8 Ti–Si: 2.58 to 2.78", "4 Ti–Si: 2.66 to 2.85", "4 Ti–Si: 2.66 to 2.63", "4 Ti–Si: 2.81 to 2.64"], "structure": {"cell_ang": [[1.665, -6.592, 0.0], [1.665, 6.592, 0.0], [0.0, 0.0, 4.278]], "atoms_ang": ["Ti 1.665 -5.255 1.070", "Ti 1.665 5.255 3.209", "Si 1.665 3.367 1.070", "Si 1.665 -3.367 3.209", "Si 1.665 -0.716 1.070", "Si 1.665 0.716 3.209"]}}, "run_times": ["r²SCAN relaxation of the crystal, in VASP (6 atoms): 825 s on 32 vCPUs (AMD EPYC).", "r²SCAN relaxations along the path, in VASP, 2 runs (6 atoms): 906 to 1,300 s each on 32 vCPUs (AMD EPYC).", "r²SCAN single point at the peak, and a trial of moments, in VASP (6 atoms): 299 s on 32 vCPUs (Intel Xeon).", "r²SCAN phonons and stiffness of the unstrained crystal, in VASP (36 atoms): 14,177 s on 32 vCPUs (AMD EPYC).", "r²SCAN phonons and stiffness of the strained crystal, in VASP, 4 runs (36 atoms): 5,837 to 7,263 s each on 32 vCPUs (AMD EPYC, Intel Xeon).", "PBEsol relaxation of the crystal, in VASP (6 atoms): 155 s on 32 vCPUs (AMD EPYC).", "PBEsol relaxations along the path, in VASP (6 atoms): 623 s on 32 vCPUs (AMD EPYC).", "RPBE relaxation of the crystal, in VASP (6 atoms): 186 s on 32 vCPUs (Intel Xeon).", "RPBE relaxations along the path, in VASP (6 atoms): 971 s on 32 vCPUs (AMD EPYC)."]}